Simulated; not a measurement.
{"formula": "K3TlP2O7", "space_group": "C222_1", "property": "Bader charges", "method": {"name": "r²SCAN, with Bader's analysis of the density", "program": "our DFT code", "known_error": "In our tests on over 100 crystals, our DFT code's and VASP's mean charges of an element differed by 0.01 e in the median, and by about 0.3 e at most, in perchlorates, where our DFT code's match a calculation with all the electrons."}, "notes": ["Sites are numbered by element in the order of the structure's list, and are given only where an element's atoms differ by 0.05 e or more.", "A Bader charge is not an oxidation state: in a salt it's usually smaller, and in an alloy it also counts how the atoms share the space.", "Our own script averages the atoms' charges, and gives any maximum of the density on a bond between two like atoms of a non-metal or metalloid to those atoms.", "The values leave out spin–orbit coupling.", "The remaining notes are on the crystal's structure and ground state.", "The gap in r²SCAN is typically 20 to 30% too narrow, by our tests.", "With spin–orbit coupling a gap in r²SCAN is usually too narrow, so it needn't be nearer the real one than the gap without."], "structure": {"cell": {"a": 6.224, "b": 9.878, "c": 14.297}, "sites": [["K", "4a", 0.02, 0, 0], ["K", "8c", 0.0022, 0.3504, 0.0876], ["Tl", "4b", 0, 0.042, 0.25], ["P", "8c", 0.0239, 0.315, 0.8566], ["O", "4b", 0, 0.6253, 0.25], ["O", "8c", 0.0859, 0.1663, 0.8509], ["O", "8c", 0.191, 0.341, 0.5958], ["O", "8c", 0.2014, 0.4003, 0.9004]], "relaxed_in": "r²SCAN", "starting_structure": "a guess, made by putting other elements into another crystal's structure, and relaxing or resizing it with learned potentials"}, "values": {"mean_charges_e": {"K": 0.87, "Tl": 0.8, "P": 3.84, "O": -1.59}, "charges_of_unlike_sites_e": {"O1": -1.63, "O2": -1.57, "O3": -1.59, "O4": -1.58}, "mean_basin_volumes_Å3": {"K": 19.8, "Tl": 29.8, "P": 3.0, "O": 17.3}}, "ground_state": {"method": "r²SCAN", "program": "our DFT code", "energy_above_hull_meV_per_atom": 13, "magnetic_order": "none"}, "run_times": {"this_property": ["Our DFT code, r²SCAN single point with Bader charges (26 atoms, 96 k-points): 28 s on 16 vCPUs (Intel Xeon)."]}}